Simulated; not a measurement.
{"formula": "CaCuSn2", "space_group": "Cmcm", "property": "orbital make-up of the electronic states", "method": {"name": "r²SCAN, with Löwdin's projections of the states", "program": "our DFT code", "known_error": "In our tests on 61 crystals, our DFT code and VASP agreed within 0.05 eV on a centre and 1 point on a share nine times in ten, but another choice of orbitals often changes a share by 10 to 60% of itself, and typically moves a centre by 0.1 eV, or by 0.3 for an early metal's d and 0.7 for a metal's p."}, "notes": ["Our DFT code projects the states on free atoms' orbitals, made orthogonal by Löwdin's method, and our own script averages over energy, so counts and shares are approximate.", "A shell's centre is the mean energy of the middle 80% of its filled states, over all its element's atoms, and its marks are the means around their 10% and 90% points. Its count includes its share of the bonds, so a formally empty shell has one too.", "Energies are from the Fermi level, and states are counted down to −12 eV, or −17 for Sn 5s and Sn 5p. A shell may have gaps between its marks, so its centre is a mean and needn't be a level. Weight in a distant band can pull a mark far out, and the centre too.", "Densities of states are of both spins, and are converged to about 5%, except beside narrow peaks and in dips. Those at the Fermi level are averaged over about 0.1 eV, so beside a steep edge they take in its tail.", "The rest of the states lies in shells that aren't named, such as most elements' outer s, or in no orbital, as between the atoms. Most metals' empty p shells aren't projected on, so their neighbours' counts and shares take in part of that weight.", "The empty d shell of Ca is projected on for the shares, and not for the counts.", "The d shell of Ca is wide enough to take in part of the neighbours' states, so its weight at the Fermi level can be too high.", "These states are calculated without spin–orbit coupling, which would split Sn 5p."], "structure": {"cell": {"a": 4.463, "b": 19.373, "c": 4.434}, "sites": [["Ca", "4c", 0, 0.108, 0.25], ["Cu", "4c", 0, 0.3269, 0.25], ["Sn", "4c", 0, 0.4565, 0.25], ["Sn", "4c", 0, 0.7497, 0.25]], "relaxed_in": "r²SCAN", "starting_structure": "a guess, made by putting other elements into another crystal's structure, and relaxing or resizing it with learned potentials"}, "values": {"filled_shells": {"Cu 3d": {"electrons_per_atom": 9.8, "centre_eV": -3.5, "lower_mark_eV": -4.1, "upper_mark_eV": -2.6}, "Sn 5s": {"electrons_per_atom": 1.5, "centre_eV": -7.65, "lower_mark_eV": -10.0, "upper_mark_eV": -2.7}, "Sn 5p": {"electrons_per_atom": 3.3, "centre_eV": -2.94, "lower_mark_eV": -6.9, "upper_mark_eV": -0.7}}, "states_at_the_fermi_level_per_eV_per_atom": 0.27, "mean_states_per_eV_per_atom_in_ranges_from_the_fermi_level": {"−1.5 to 0 eV": 0.41, "−0.3 to 0 eV": 0.27, "0 to 0.3 eV": 0.3, "0 to 1.5 eV": 0.32}, "shares_at_the_fermi_level_percent": {"Sn 5p": 53, "Ca 3d": 22, "Sn 5s": 9, "Cu 3d": 8, "the rest": 8}, "states_at_the_fermi_level_per_eV_per_atom_of_its_element": {"Ca 3d": 0.24, "Cu 3d": 0.086, "Sn 5s": 0.048, "Sn 5p": 0.29}}, "ground_state": {"method": "r²SCAN", "program": "our DFT code", "energy_above_hull_meV_per_atom": 19, "magnetic_order": "none"}, "notes_on_the_results": {"notes": ["Within 1.5 eV of the Fermi level the density of states, per eV and atom and averaged over about 0.1 eV, is highest (0.63) at the upper end of that range. Within 1.5 eV of the Fermi level it is lowest (0.21) at +0.70 eV."]}, "run_times": {"this_property": ["Our DFT code, r²SCAN single point with density of states, 2 runs (8 atoms, 8×8×8 k-mesh, 15×15×15 k-mesh for the density of states): 30 to 36 s each on 16 vCPUs (AMD EPYC).", "Of these, the runs added for the analysis of the shells (methods run: r²SCAN) used 8.0 vCPU-minutes.", "Of these, the runs added for the analysis of the Fermi level (methods run: r²SCAN) used 9.6 vCPU-minutes.", "A calculation may also rest on runs that weren't added for it."]}}